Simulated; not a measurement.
{"formula": "YPt4Al", "space_group": "Cmmm", "property": "plasma frequency and Fermi velocity", "method": {"name": "r²SCAN", "program": "The DFT code and BoltzTraP2 26.3.1", "known_error": "In our tests on 28 metals, its plasma frequencies missed the measured ones by 13% in the median and were mostly too high, most of all in the magnets Fe and FeSn, at 1.7 and 2.6 times the measured."}, "notes": ["BoltzTraP2 interpolated the bands from 819 irreducible k-points. The sums over the Fermi surface are at 300 K, without spin–orbit coupling. The plasma frequency is Drude's, unscreened. All electrons are taken to have one mean free path λ, which isn't calculated. Correlations that make electrons heavier are left out."], "structure": {"cell": {"a": 5.493, "b": 8.652, "c": 4.426}, "sites": [["Y", "2a", 0, 0, 0], ["Pt", "4f", 0.25, 0.25, 0.5], ["Pt", "4i", 0, 0.3373, 0], ["Al", "2c", 0.5, 0, 0.5]], "relaxed_in": "r²SCAN", "starting_structure": "a guess, made by putting other elements into a known structure and scaling its cell"}, "values": {"plasma_frequency_eV": 4.66, "rms_fermi_velocity_1e5_m_per_s": 6.92, "resistivity_times_mean_free_path_1e-16_ohm_m2": 16.7, "lowest_plasma_frequency_eV": 3.96, "highest_plasma_frequency_eV": 5.35, "resistivity_times_mean_free_path_along_best_axis_1e-16_ohm_m2": 13.3, "resistivity_times_mean_free_path_along_worst_axis_1e-16_ohm_m2": 21.5}, "ground_state": {"method": "r²SCAN", "program": "dft", "energy_above_hull_meV_per_atom": 42, "magnetic_order": "none"}, "notes_on_the_results": {"notes": ["The plasma frequency is 5.35 eV along c, 4.57 along a and 3.96 along b, with a root mean square of 4.66. On their own k-mesh, these sums have 0.30 states per eV and atom at the Fermi level.", "The resistivity times λ is 13.3 × 10⁻¹⁶ Ω m² along c, 17.2 along a and 21.5 along b, with a harmonic mean of 16.7."]}, "run_times": {"this_property": ["r²SCAN single point with band energies (6 atoms, 504 k-points, bands at 120 k-points): 15 s on 4 vCPUs (AMD EPYC).", "r²SCAN single point with band energies, 4 runs (6 atoms, 504 k-points): from 8 s (bands at 320 k-points) to 12 s (bands at 819 k-points) on 16 vCPUs (AMD EPYC), summing to 38 s.", "BoltzTraP2, band interpolation and Boltzmann transport, 3 runs (6 atoms, 6 bands): from 8 s (120 irreducible k-points) to 11 s (819 irreducible k-points) on 4 vCPUs (AMD EPYC), summing to 29 s.", "Together these used 13 vCPU-minutes."]}}